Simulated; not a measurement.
{"reaction": "Nb(CH3)3Cl2 + O → Nb(CH2)(CH3)2Cl2 + OH", "what": "Abstraction in the gas: O takes H from C.", "about": "One reaction of two uncharged molecules in the gas. The first is a precursor for atomic layer or chemical vapour deposition, a fragment of one or the product of its earlier exchanges, and the other a co-reactant, etchant, by-product or radical that it may meet. Such reactions run where doses overlap, and are only analogues of those on a surface. The reaction was listed by rule, so the same pair may react faster in another way, and its molecules may never have been made. Each is taken as a monomer, though some, such as BH3 and many of Al's, dimerise. Formulas show which atoms are joined, and no multiple bonds.", "method": {"program": "PySCF 2.15.1, in Gaussian basis sets with density fitting. Elements beyond Kr have scalar-relativistic core potentials, and lighter ones no relativity.", "search": "The learned potential OrbMol-v2 searched each molecule's shapes, conformers and spins. It sought the path from random guesses with the bonds half made, and by drawing the free molecules together, and followed each saddle down on both sides. Isomers of one complex are taken to interconvert freely.", "structures": "The lowest few forms of each molecule and the lowest path's saddles were relaxed in ωB97X-D3(BJ), in def2-TZVP with def2-SVP on C and H. So were that path's intermediates, and the reactants' complex and the deepest one where the potential binds them by over 34 kJ/mol, in one whole spin. That functional also gave the harmonic vibrations (by finite differences), the dipoles, the Mayer bond orders and the Hirshfeld charges, whose free atoms are spherical, spin-restricted Hartree–Fock ones.", "energies": "Single points on those structures in def2-TZVPD, with no counterpoise correction. ωB97M-V is the main method, and each molecule has the spin that is lowest in it. Open shells are unrestricted, and so is a singlet saddle, pair's complex or molecule with a partly filled d shell, where ωB97X-D3(BJ) finds that lower. Those states were tested for stability only in that functional, from which the others start. The d⁰ molecules of Cr, Ru and Os were tested too, unless a doubt says otherwise, but are taken as open shells only where all four functionals prefer that by 8 kJ/mol or more, since exact exchange favours it. Other singlet molecules are restricted and untested. r²SCAN has no exact exchange, and usually puts barriers too low. Spin–orbit coupling is left out, but for the levels of free O, OH and halogen atoms, which are from separate first-order PBE0 runs in our DFT code.", "CCSD(T)": "On restricted Hartree–Fock orbitals with a frozen core, in def2-TZVPP, plus MP2's change on going to def2-QZVPP. It isn't extrapolated to a complete basis. Transition metals' outer s and p shells, and the d shells of Ga to Br and In to I, are correlated in these valence bases with no counterpoise correction, which overbinds their saddles and complexes (by up to 26 kJ/mol, or 39%, in a few tests in MP2).", "thermal_terms": "Ideal gases at 1 bar, of rigid rotors with unscaled harmonic vibrations, each in one conformer. The entropy of modes under about 100 cm⁻¹ is damped by Grimme's formula. All the methods share these terms.", "rates": "Transition-state theory from the free reactants over each saddle, with Eckart's tunnelling. That is in series with their meeting, as hard spheres 5 Å across, and with the products' parting, by detailed balance with such a meeting (or for a single product, with its falling apart at kT/h). They're forward rates, in the limit of high pressure, with any complex in a steady state. An error of 10 kJ/mol changes one eightfold at 300 °C. The shared entropies' error can be tenfold too, and isn't in the spread."}, "known_errors": ["Against measurements on small molecules, ωB97M-V missed three of our five marks. Its reaction enthalpies are off by 7 kJ/mol on average (8%) in 27 cases with no transition metal, which passed, and by 20 (24%) in 14 with one, which missed. Its 16 rates of abstraction are off threefold on average, which passed. Its 12 other rates are off twentyfold, and their changes between like cases by 106%, which missed. The worst are its only two of transition metals: Ti(NMe2)4 with NH3 is ten million times too slow, for no known reason, and Fe(CO)4 with H2, which changes spin, 20,000 times too fast. Its 20 activation energies are off by 7 kJ/mol (42%), which missed. In that order CCSD(T), which lacks that Ti case, is off by 6%, 16%, elevenfold, eightfold and 21%. Four more cases have no calculated rate. Nearly all the rates are of silanes and germanes, and none is of Mo, W, Ru, Rh or Ir, nor of an exchange between centres, a silylation, an addition to an oxo or a transfer of O.", "In 47 random cases with a rate, most of them small, a separate search from other random starts gave one over ten times higher in 1 (2%), by 300,000 times, and over ten times lower in 2.", "DFT refines only the potential's lowest saddle for a stage, unless that fails. "], "molecules": {"Nb(CH3)3Cl2": {"spin": "singlet", "reacting_bonds": ["C–H 1.10 Å, order 0.92"], "charges_e": ["Nb +0.79", "C -0.28"], "dipole_D": 0.05, "symmetry_number": 6}, "O": {"spin": "triplet", "dipole_D": 0.0, "symmetry_number": 1}, "Nb(CH2)(CH3)2Cl2": {"spin": "doublet", "charges_e": ["Nb +0.76"], "dipole_D": 0.62, "symmetry_number": 2}, "OH": {"spin": "doublet", "reacting_bonds": ["O–H 0.98 Å, order 0.99"], "charges_e": ["O -0.17"], "dipole_D": 1.75, "symmetry_number": 1}}, "reaction_enthalpy_at_298_K_kJ_mol": {"ωB97M-V": -24.6, "PW6B95-D3(BJ)": -26.4, "PBE0-D3(BJ)": -31.8, "r²SCAN-D4": -49.1, "CCSD(T)": -18.7, "range": "30.4 kJ/mol, 101% of their mean size", "signs": "agree"}, "of_which_zero_point_kJ_mol": -12.0, "reaction_entropy_at_298_K_J_mol_K": 36.1, "ωB97M-V_reaction_free_energy_at_1_bar_kJ_mol": {"100 °C": -38.3, "200 °C": -42.4, "300 °C": -46.7, "400 °C": -51.0}, "paths": [{"whole_spin": "triplet", "tries": 176, "path": "The lowest found. A lower one may exist.", "stages": [{"saddle_between": "the reactants' complex and the products' complex, by descents on the potential, whose saddle is like this one", "imaginary_mode_cm-1": "1410i", "enthalpy_over_the_free_reactants_at_298_K_kJ_mol": {"ωB97M-V": 14.0, "PW6B95-D3(BJ)": 4.7, "PBE0-D3(BJ)": -2.4, "r²SCAN-D4": -26.8, "CCSD(T)": 24.5, "range": "51.3 kJ/mol, 354% of their mean size", "signs": "differ"}, "of_which_zero_point_kJ_mol": -14.3, "entropy_at_298_K_J_mol_K": -99.5, "parting": ["C–H 1.27 Å, order 0.56"], "forming": ["O–H 1.27 Å, order 0.43"], "charge_on_the_first_reactants_atoms_e": 0.09, "spin_on_them": 0.53, "structure_Å": "Nb 0.00 0.00 0.00; C 2.10 0.20 0.41; H 2.74 0.73 -0.30; H 2.62 -0.63 0.91; H 1.89 1.03 1.35; C -1.46 1.32 0.78; H -1.20 2.37 0.58; H -2.39 1.06 0.24; H -1.60 1.17 1.86; C -0.72 -1.54 -1.28; H -1.30 -1.11 -2.11; H 0.17 -2.05 -1.69; H -1.33 -2.27 -0.73; Cl 0.33 1.36 -1.84; Cl -0.11 -1.42 1.82; O 1.41 1.85 2.18"}], "lowest_complexes_found": [{"what": "the reactants' complex", "enthalpy_over_the_free_reactants_at_298_K_kJ_mol": {"ωB97M-V": -294.8, "PW6B95-D3(BJ)": -295.5, "PBE0-D3(BJ)": -293.9, "r²SCAN-D4": -333.4, "range": "39.5 kJ/mol, 13% of their mean size", "signs": "agree"}, "entropy_at_298_K_J_mol_K": -73.1, "parting": ["C–H 1.10 Å, order 0.93"], "forming": ["O–H 3.11 Å, order 0.00"], "other_bonds_between_the_two": ["Nb–O 1.67 Å, order 2.18"], "charge_on_the_first_reactants_atoms_e": 0.36, "spin_on_them": 1.98}]}], "rates": {"°C": [100, 200, 300, 400], "log10_rate_constant_cm3_per_molecule_and_s": {"ωB97M-V": [-13.1, -12.7, -12.4, -12.1], "PW6B95-D3(BJ)": [-11.9, -11.7, -11.6, -11.4], "PBE0-D3(BJ)": [-11.4, -11.3, -11.2, -11.1], "r²SCAN-D4": [-9.3, -9.3, -9.3, -9.4], "CCSD(T)": [-14.5, -13.8, -13.3, -12.9], "range": [5.2, 4.5, 4.0, 3.5]}, "ωB97M-V_log10_chance_per_collision": [-3.8, -3.5, -3.2, -3.0], "ωB97M-V_limited_at_300_°C_by": "a saddle", "ωB97M-V_tunnelling_factor_at_the_highest_saddle": [3.3, 2.2, 1.7, 1.5]}, "doubts": ["Some of these results are doubtful; see the notes after them."], "notes_on_the_results": {"doubts": ["In ωB97X-D3(BJ) Nb(CH2)(CH3)2Cl2 has a doublet form at least 174 kJ/mol lower, in which a new C–C bond has formed, so it may not last.", "At 100 °C and 1 bar a complex's free energy in ωB97M-V is 229 kJ/mol under both the free reactants' and the products'. So once collisions have cooled it the pair can be held there, and the products may come far more slowly than this rate, which counts only free reactants."]}, "run_times": ["search over shapes, conformers and spins, with the learned potential OrbMol-v2, 3 runs (2 to 15 atoms): 9 to 43 s each on 4 vCPUs (AMD EPYC, Intel Xeon).", "ωB97X-D3(BJ) relaxations and vibrations, and single points in four functionals, in PySCF, 2 runs (14 to 15 atoms): 662 to 2,094 s each on 8 vCPUs (AMD EPYC, Intel Xeon).", "ωB97X-D3(BJ) relaxations and vibrations, and single points in four functionals, in PySCF, 2 runs (1 to 2 atoms): 5 to 7 s each on 4 vCPUs (AMD EPYC).", "search for a reaction's path, with the learned potential OrbMol-v2, 2 runs (16 atoms): 300 to 508 s each on 16 vCPUs (AMD EPYC, Intel Xeon).", "ωB97X-D3(BJ) saddle search and vibrations, and single points in four functionals, in PySCF (16 atoms): 1,543 s on 8 vCPUs (AMD EPYC).", "ωB97X-D3(BJ) relaxation of a complex, its vibrations, and single points in four functionals, in PySCF (16 atoms): 1,701 s on 8 vCPUs (AMD EPYC).", "CCSD(T) in PySCF, with no result as it passed its time limit: 24,004 s on 32 vCPUs (AMD EPYC).", "CCSD(T) in a triple-zeta basis, and MP2 in that and a quadruple-zeta one, in PySCF (16 atoms): 16,869 s on 60 vCPUs (Intel Xeon).", "CCSD(T) in a triple-zeta basis, and MP2 in that and a quadruple-zeta one, in PySCF (15 atoms): 2,659 s on 16 vCPUs (Intel Xeon).", "CCSD(T) in a triple-zeta basis, and MP2 in that and a quadruple-zeta one, in PySCF, 2 runs (1 to 2 atoms): 5 s each on 4 vCPUs (AMD EPYC).", "CCSD(T) in a triple-zeta basis, and MP2 in that and a quadruple-zeta one, in PySCF (14 atoms): 8,591 s on 32 vCPUs (AMD EPYC)."]}